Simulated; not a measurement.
{"formula": "Ti8PtCu3", "space_group": "P4/mmm", "property": "Bader charges", "method": {"name": "r²SCAN, with Bader's analysis of the density", "program": "our DFT code", "known_error": "In our tests on over 100 crystals, our DFT code's and VASP's mean charges of an element differed by 0.01 e in the median, and by about 0.3 e at most, in perchlorates, where our DFT code's match a calculation with all the electrons."}, "notes": ["A Bader charge is not an oxidation state: in a salt it's usually smaller, and in an alloy it also counts how the atoms share the space.", "Our own script averages the atoms' charges, and gives any maximum of the density on a bond between two like atoms of a non-metal or metalloid to those atoms.", "Electrons between the atoms, as in an electride, count as an atom's unless the density has a maximum there.", "The values leave out spin–orbit coupling."], "caution": "Some of these results are doubtful; see the notes after them.", "values": {"mean_charges_e": {"Ti": null, "Pt": -1.49, "Cu": -1.2}, "mean_basin_volumes_Å3": {"Ti": 12.9, "Pt": 22.0, "Cu": 18.1}, "electrons_outside_the_atoms_per_formula_unit": null}, "structure": {"cell": {"a": 2.922, "c": 21.641}, "sites": [["Ti", "2g", 0, 0, 0.1734], ["Ti", "2g", 0, 0, 0.3328], ["Ti", "2h", 0.5, 0.5, 0.0853], ["Ti", "2h", 0.5, 0.5, 0.4204], ["Pt", "1a", 0, 0, 0], ["Cu", "1b", 0, 0, 0.5], ["Cu", "2h", 0.5, 0.5, 0.2524]], "relaxed_in": "r²SCAN", "starting_structure": "a guess, made by putting other elements into another crystal's structure, and relaxing or resizing it with learned potentials"}, "ground_state": {"method": "r²SCAN", "program": "our DFT code", "energy_above_hull_meV_per_atom": 52, "magnetic_order": "none"}, "notes_on_the_results": {"notes": ["The density has maxima away from the nuclei, whose 1.22 electrons per formula unit belong to no atom.", "Some are so faint that a small change of the density could remove them. Ti has +0.79 e with them and about +0.63 without, so its charge is not settled.", "The basins leave out 3% of the cell, where the density is under 0.001 electrons per bohr³ or belongs to no atom."]}, "run_times": {"this_property": ["Our DFT code, r²SCAN single point with Bader charges (12 atoms, 576 k-points): 2.1 min on 4 vCPUs (Intel Xeon)."]}}